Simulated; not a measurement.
{"series": "Clusters of 6 atoms on Co(0001)", "what_changes": "the metal", "about": "These values are gathered from the members' own records, and the series may have further members that aren't given here. A pair of members is compared in the methods that have both. The methods disagree on it if two put it in opposite orders, each by more than any stated margin, and it's otherwise too close to tell if one is within that margin. Signs are counted likewise. A percentage is null where the mean size is within the margin. Agreement between methods doesn't show that they're right.", "quantities": [{"quantity": "heaped less flat, for the whole cluster (positive if flat is lower), in eV", "methods_and_checks": ["Slab DFT in our DFT code, on the lowest flat and heaped clusters that a search with learned potentials and DFT found. Each semilocal method relaxed those, and any hybrid's or VASP's values are single points. A positive binding is a gain. One that breaks or much stretches a bond of the slab counts as reacted, and is used only where no other was found, or where most clusters react. A cluster is heaped if an atom sits on top of others, or stands over 1.2 Å above one and clearly further from the slab, so an upright one counts. Any other is called flat, and can be tilted, puckered or even three-dimensional. Either may be a saddle. This method missed our own marks against measurements. In r²SCAN+rVV10, dimers' binding on metals had a median error of 47% (0.09 eV; always guessing the measured median gives 34%), too strong in 6 of 14, with the right sign in 10 of 11 changes over 0.1 eV. Lone atoms' binding, nearly all on metals, had a median error of 26% (0.53 eV; always guessing the measured median gives 15%), too strong in 21 of 26, with the right sign in 48 of 62 changes over 0.1 eV. Whether the flat cluster of six is the lower gave the observed wetting in 50 of 59 pairs, and wrongly said 'wets' in 9 and 'does not wet' in 0, while guessing that metals alone are wetted gets 50. No nitride, silica or passivated face was among these. The search can miss a form's lowest cluster, and the slab, its mesh or a sheet's cell can be too small. A search of twice the effort from another seed, on 25 random pairs whose surface mostly stays intact, ended over 0.1 eV lower for 8 of 129 structures and as much higher for 1 (by at most 1.2 eV, or 11% of that one's binding against free atoms). It found 6 forms that the first hadn't, and missed 3. With a denser mesh (and a metal one layer thicker) or a wider sheet, the binding per atom of 12 clusters of four against free atoms moved by at most 0.09 eV (2%). Heaped less flat moved by at most 0.11 eV (10% of its mean size), but for one case whose new search missed the lowest heap, by 2.0 eV."], "members": [{"member": "Al", "note": "Its own record lists doubts.", "RPBE": 1.99, "r²SCAN+rVV10": 1.16}, {"member": "Co", "note": "Its own record lists doubts.", "RPBE": 0.93, "r²SCAN+rVV10": 1.08}, {"member": "Cu", "RPBE": 0.46, "r²SCAN+rVV10": 0.44}, {"member": "Fe", "RPBE": 0.23, "r²SCAN+rVV10": 0.22}, {"member": "Ir", "note": "Its own record lists doubts.", "RPBE": 1.49, "r²SCAN+rVV10": 1.52}, {"member": "Mo", "note": "Its own record lists doubts.", "RPBE": 0.48, "r²SCAN+rVV10": 0.61}, {"member": "Ni", "RPBE": 1.03, "r²SCAN+rVV10": 1.38}, {"member": "Pd", "note": "Its own record lists doubts.", "RPBE": 1.15, "r²SCAN+rVV10": 1.68}, {"member": "Pt", "note": "Its own record lists doubts.", "RPBE": 1.3}, {"member": "Re", "note": "Its own record lists doubts.", "RPBE": 0.36, "r²SCAN+rVV10": 0.23}, {"member": "Ru", "note": "Its own record lists doubts.", "RPBE": 0.94, "r²SCAN+rVV10": 1.21}, {"member": "Zn", "note": "Its own record lists doubts.", "RPBE": 0.2, "r²SCAN+rVV10": 0.2}], "agreement": {"margin": 0.05, "r²SCAN+rVV10 against RPBE": {"on_each_member's_sign": {"agree": 11, "disagree": 0}, "on_each_pair's_order": {"agree": 45, "disagree": 4, "too_close_to_tell": 6}, "mean_difference": 0.0427, "mean_absolute_difference_as_percent_of_the_mean_size": 26.5, "mean_absolute_difference_in_changes_between_members_as_percent_of_their_mean_size": 55.9}}}, {"quantity": "binding per atom, against lone adatoms, in eV", "methods_and_checks": ["Slab DFT in our DFT code, on the lowest flat and heaped clusters that a search with learned potentials and DFT found. Each semilocal method relaxed those, and any hybrid's or VASP's values are single points. A positive binding is a gain. One that breaks or much stretches a bond of the slab counts as reacted, and is used only where no other was found, or where most clusters react. A cluster is heaped if an atom sits on top of others, or stands over 1.2 Å above one and clearly further from the slab, so an upright one counts. Any other is called flat, and can be tilted, puckered or even three-dimensional. Either may be a saddle. This method missed our own marks against measurements. In r²SCAN+rVV10, dimers' binding on metals had a median error of 47% (0.09 eV; always guessing the measured median gives 34%), too strong in 6 of 14, with the right sign in 10 of 11 changes over 0.1 eV. Lone atoms' binding, nearly all on metals, had a median error of 26% (0.53 eV; always guessing the measured median gives 15%), too strong in 21 of 26, with the right sign in 48 of 62 changes over 0.1 eV. Whether the flat cluster of six is the lower gave the observed wetting in 50 of 59 pairs, and wrongly said 'wets' in 9 and 'does not wet' in 0, while guessing that metals alone are wetted gets 50. No nitride, silica or passivated face was among these. The search can miss a form's lowest cluster, and the slab, its mesh or a sheet's cell can be too small. A search of twice the effort from another seed, on 25 random pairs whose surface mostly stays intact, ended over 0.1 eV lower for 8 of 129 structures and as much higher for 1 (by at most 1.2 eV, or 11% of that one's binding against free atoms). It found 6 forms that the first hadn't, and missed 3. With a denser mesh (and a metal one layer thicker) or a wider sheet, the binding per atom of 12 clusters of four against free atoms moved by at most 0.09 eV (2%). Heaped less flat moved by at most 0.11 eV (10% of its mean size), but for one case whose new search missed the lowest heap, by 2.0 eV."], "members": [{"member": "Al", "note": "Its own record lists doubts.", "RPBE": 0.43, "r²SCAN+rVV10": 0.27}, {"member": "Co", "note": "Its own record lists doubts.", "RPBE": 0.43, "r²SCAN+rVV10": 0.36}, {"member": "Cu", "RPBE": 0.3, "r²SCAN+rVV10": 0.37}, {"member": "Fe", "RPBE": 0.31, "r²SCAN+rVV10": 0.28}, {"member": "Ir", "note": "Its own record lists doubts.", "RPBE": 0.69, "r²SCAN+rVV10": 0.69}, {"member": "Mo", "note": "Its own record lists doubts.", "RPBE": 1.0, "r²SCAN+rVV10": 1.21}, {"member": "Ni", "RPBE": 0.46, "r²SCAN+rVV10": 0.59}, {"member": "Pd", "note": "Its own record lists doubts.", "RPBE": 0.29, "r²SCAN+rVV10": 0.47}, {"member": "Pt", "note": "Its own record lists doubts.", "RPBE": 0.36, "r²SCAN+rVV10": 0.54}, {"member": "Re", "note": "Its own record lists doubts.", "RPBE": 1.61, "r²SCAN+rVV10": 1.8}, {"member": "Ru", "note": "Its own record lists doubts.", "RPBE": 0.67, "r²SCAN+rVV10": 0.51}, {"member": "Zn", "note": "Its own record lists doubts.", "RPBE": 0.11, "r²SCAN+rVV10": 0.15}], "agreement": {"margin": 0.04, "r²SCAN+rVV10 against RPBE": {"on_each_member's_sign": {"agree": 12, "disagree": 0}, "on_each_pair's_order": {"agree": 49, "disagree": 6, "too_close_to_tell": 11}, "mean_difference": 0.0483, "mean_absolute_difference_as_percent_of_the_mean_size": 21.3, "mean_absolute_difference_in_changes_between_members_as_percent_of_their_mean_size": 37.7}}}, {"quantity": "energy per atom over the bulk metal, in eV", "methods_and_checks": ["Slab DFT in our DFT code, on the lowest flat and heaped clusters that a search with learned potentials and DFT found. Each semilocal method relaxed those, and any hybrid's or VASP's values are single points. A positive binding is a gain. One that breaks or much stretches a bond of the slab counts as reacted, and is used only where no other was found, or where most clusters react. A cluster is heaped if an atom sits on top of others, or stands over 1.2 Å above one and clearly further from the slab, so an upright one counts. Any other is called flat, and can be tilted, puckered or even three-dimensional. Either may be a saddle. This method missed our own marks against measurements. In r²SCAN+rVV10, dimers' binding on metals had a median error of 47% (0.09 eV; always guessing the measured median gives 34%), too strong in 6 of 14, with the right sign in 10 of 11 changes over 0.1 eV. Lone atoms' binding, nearly all on metals, had a median error of 26% (0.53 eV; always guessing the measured median gives 15%), too strong in 21 of 26, with the right sign in 48 of 62 changes over 0.1 eV. Whether the flat cluster of six is the lower gave the observed wetting in 50 of 59 pairs, and wrongly said 'wets' in 9 and 'does not wet' in 0, while guessing that metals alone are wetted gets 50. No nitride, silica or passivated face was among these. The search can miss a form's lowest cluster, and the slab, its mesh or a sheet's cell can be too small. A search of twice the effort from another seed, on 25 random pairs whose surface mostly stays intact, ended over 0.1 eV lower for 8 of 129 structures and as much higher for 1 (by at most 1.2 eV, or 11% of that one's binding against free atoms). It found 6 forms that the first hadn't, and missed 3. With a denser mesh (and a metal one layer thicker) or a wider sheet, the binding per atom of 12 clusters of four against free atoms moved by at most 0.09 eV (2%). Heaped less flat moved by at most 0.11 eV (10% of its mean size), but for one case whose new search missed the lowest heap, by 2.0 eV."], "members": [{"member": "Al", "note": "Its own record lists doubts.", "RPBE": -0.4, "r²SCAN+rVV10": -0.46}, {"member": "Co", "note": "Its own record lists doubts.", "RPBE": 0.56, "r²SCAN+rVV10": 0.58}, {"member": "Cu", "RPBE": 0.22, "r²SCAN+rVV10": 0.39}, {"member": "Fe", "RPBE": 0.53, "r²SCAN+rVV10": 0.52}, {"member": "Ir", "note": "Its own record lists doubts.", "RPBE": 0.86, "r²SCAN+rVV10": 1.04}, {"member": "Mo", "note": "Its own record lists doubts.", "RPBE": 1.24, "r²SCAN+rVV10": 1.39}, {"member": "Ni", "RPBE": 0.4, "r²SCAN+rVV10": 0.48}, {"member": "Pd", "note": "Its own record lists doubts.", "RPBE": -0.03, "r²SCAN+rVV10": 0.08}, {"member": "Pt", "note": "Its own record lists doubts.", "RPBE": 0.07, "r²SCAN+rVV10": 0.19}, {"member": "Re", "note": "Its own record lists doubts.", "RPBE": 1.6, "r²SCAN+rVV10": 1.85}, {"member": "Ru", "note": "Its own record lists doubts.", "RPBE": 1.13, "r²SCAN+rVV10": 1.24}, {"member": "Zn", "note": "Its own record lists doubts.", "RPBE": -0.29, "r²SCAN+rVV10": -0.23}], "agreement": {"margin": 0.04, "r²SCAN+rVV10 against RPBE": {"on_each_member's_sign": {"agree": 11, "disagree": 0, "too_close_to_tell": 1}, "on_each_pair's_order": {"agree": 64, "disagree": 0, "too_close_to_tell": 2}, "mean_difference": 0.0983, "mean_absolute_difference_as_percent_of_the_mean_size": 18.0, "mean_absolute_difference_in_changes_between_members_as_percent_of_their_mean_size": 13.8}}}]}